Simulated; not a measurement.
{"property": "segregation of a dopant, solute or vacancy to a planar fault", "host": "BN", "host_structure": "zinc-blende", "fault": "intrinsic stacking fault on (1 1 1)", "guest": "Ge on a site of N, at a charge of −1", "series": ["Guests on sites of N at the intrinsic stacking fault on (1 1 1) in zinc-blende BN"], "definition": "A segregation energy is that of the cell with the guest at a site, less that with it at the reference, 10.7 Å from the fault's middle. A negative one means that the fault binds the guest. The cell has a uniform background of opposite charge, and no free carriers. The record is for this charge alone, which needn't be the stable one. The fault is polar: in r²SCAN an electron's potential energy steps by +0.083 eV across it, as the height rises towards the cation face. So a negative guest lies 0.083 eV higher anywhere above the fault, until free carriers screen the step. Its energies are shifted to count from the crystal on the other side, with the repeated cell's own field taken out. Every method takes r²SCAN's step, so they agree more than they otherwise would.", "method": "r²SCAN, with plane waves and PAW, in a fixed periodic cell of 264 sites, in which the faults lie 23 Å apart and the guest 8.8 Å from its images. The learned potential PET-MAD, which knows no charge, relaxed 24 starts, with the guest or its neighbours pushed off each site. r²SCAN relaxed every atom, from each ideal site, shaken and without symmetry. The plane waves faded out smoothly about a cutoff of 510 eV, with Gaussian smearing of 0.01 eV, and energies are taken to zero width. The k-mesh was 3×3×1, shifted off Γ. The DFT code's search for lower electronic states ran on each final structure, and included magnetic ones. HSE06 and PBEsol repeated the main sites as single points on r²SCAN's structures, at 480 and 480 eV. The structures were scaled by 0.999 for PBEsol, which brings the pure host to that functional's own volume. There is no spin–orbit coupling, and no vibration or temperature. Neighbours are listed out to 1.91 Å, or to 1.22 times the nearest one's distance if that is more.", "known_errors": "No segregation energy has been checked against a measurement. Wider or longer cells moved ten guests' energies by 0.003 eV (3%) on average, and at most by 0.019. A search with about three times the starts, and harder shakes, changed one of 32 cases drawn at random by over 0.01 eV: an interstitial H, by 0.08. None of those guests had a lone pair.", "segregation_energy_on_the_site_nearest_the_fault's_middle_eV": {"r2SCAN": -0.247, "HSE06": -0.237, "PBEsol": -0.255}, "agreement": "The methods agree on the sign. They span 0.018, or 7% of their mean size.", "sites": [{"height_ang": -0.26, "segregation_energy_eV": {"r2SCAN": -0.247, "HSE06": -0.237, "PBEsol": -0.255}, "r2SCAN": {"without_the_guest": {"stacking": "hexagonal", "neighbours_ang": "3 B at 1.566, 1 B at 1.575", "bader_charge_e": -2.26}, "neighbours_ang": "3 B at 1.813, 1 B at 1.824", "move_off_the_site_ang": 0.01, "bader_charge_e": 0.36, "gap_on_a_mesh_that_misses_the_band_edges_eV": 2.51}}, {"height_ang": 1.84, "segregation_energy_eV": {"r2SCAN": -0.046, "HSE06": -0.038, "PBEsol": -0.05}, "r2SCAN": {"without_the_guest": {"stacking": "hexagonal", "neighbours_ang": "3 B at 1.564, 1 B at 1.574", "bader_charge_e": -2.26}, "neighbours_ang": "3 B at 1.808, 1 B at 1.820", "move_off_the_site_ang": 0.01, "bader_charge_e": 0.36, "gap_on_a_mesh_that_misses_the_band_edges_eV": 2.47}}, {"height_ang": -2.36, "segregation_energy_eV": {"r2SCAN": -0.111}, "r2SCAN": {"without_the_guest": {"stacking": "cubic", "neighbours_ang": "4 B at 1.564", "bader_charge_e": -2.27}, "neighbours_ang": "4 B at 1.811", "move_off_the_site_ang": 0.01, "bader_charge_e": 0.37, "gap_on_a_mesh_that_misses_the_band_edges_eV": 2.61}}, {"height_ang": 3.93, "segregation_energy_eV": {"r2SCAN": 0.136}, "r2SCAN": {"without_the_guest": {"stacking": "cubic", "neighbours_ang": "4 B at 1.563", "bader_charge_e": -2.26}, "neighbours_ang": "4 B at 1.806", "move_off_the_site_ang": 0.01, "bader_charge_e": 0.37, "gap_on_a_mesh_that_misses_the_band_edges_eV": 2.54}}, {"height_ang": 10.18, "segregation_energy_eV": {"r2SCAN": 0.083}, "r2SCAN": {"without_the_guest": {"stacking": "cubic", "neighbours_ang": "4 B at 1.563", "bader_charge_e": -2.26}, "neighbours_ang": "3 B at 1.807, 1 B at 1.813", "move_off_the_site_ang": 0.0, "bader_charge_e": 0.37, "gap_on_a_mesh_that_misses_the_band_edges_eV": 2.82}}, {"height_ang": -10.7, "role": "the reference", "stands_at_eV": 0.0, "r2SCAN": {"without_the_guest": {"stacking": "cubic", "neighbours_ang": "4 B at 1.563", "bader_charge_e": -2.26}, "neighbours_ang": "3 B at 1.807, 1 B at 1.813", "move_off_the_site_ang": 0.0, "bader_charge_e": 0.37, "gap_on_a_mesh_that_misses_the_band_edges_eV": 2.86}}], "clean_fault_r2SCAN": {"energy_mJ_per_m2": 208, "expansion_along_the_normal_ang": 0.037, "volume_for_each_site_ang3": 5.89}, "perfect_crystal_r2SCAN": {"space_group": "F-43m (216)", "unstrained_cell_to_which_the_indices_refer": {"a_ang": 3.61, "b_ang": 3.61, "c_ang": 3.61, "alpha": 90.0, "beta": 90.0, "gamma": 90.0}, "bulk_modulus_at_fixed_shape_and_sites_GPa": 391, "unstrained_gap_eV": 5.0}, "structures_r2SCAN": {"about": "The atoms are those nearest the guest, in Å from it, with z along the fault's normal.", "cell_ang": [[7.657, -4.421, 0.0], [0.0, 8.842, 0.0], [0.0, 0.0, 22.962]], "at_a_height_of_-0.26_ang": ["Ge 0.000 0.000 0.000", "B 1.475 0.851 0.623", "B 0.000 -1.703 0.623", "B -1.475 0.851 0.623", "B 0.000 0.000 -1.824", "N 1.331 2.274 0.009", "N 2.635 0.016 0.009", "N -1.304 -2.290 0.009", "N 1.304 -2.290 0.009", "N -2.635 0.016 0.009", "N -1.331 2.275 0.009", "B 0.000 0.000 2.640", "N 1.314 0.758 -2.187", "N 0.000 -1.517 -2.187", "N -1.314 0.758 -2.187", "N 1.325 0.765 2.185", "N 0.000 -1.530 2.185", "N -1.325 0.765 2.185"], "at_the_reference": ["Ge 0.000 0.000 0.000", "B -1.474 -0.851 0.606", "B 1.474 -0.851 0.606", "B 0.000 1.702 0.606", "B 0.000 0.000 -1.813", "N 1.311 2.286 0.004", "N 2.635 -0.008 0.004", "N -1.324 -2.278 0.004", "N 1.324 -2.278 0.004", "N -2.635 -0.008 0.004", "N -1.311 2.286 0.004", "N 1.315 0.759 -2.172", "N 0.000 -1.518 -2.172", "N -1.315 0.759 -2.172", "N -1.326 -0.766 2.164", "N 1.326 -0.766 2.164", "N 0.000 1.531 2.164"]}, "run_times": ["r²SCAN relaxation of the perfect crystal, in the DFT code (2 atoms): 6 s on 8 vCPUs (AMD EPYC).", "r²SCAN relaxation of a fault, with single points of it and of the perfect crystal, in the DFT code, 2 runs (22 to 46 atoms): 34 to 106 s each on 16 vCPUs (AMD EPYC).", "a search of a guest's sites and forms on the learned potential PET-MAD (264 atoms): 413 s on 16 vCPUs (AMD EPYC).", "r²SCAN runs of the wide cell without a guest, in the DFT code, 2 runs (264 atoms): 10 to 66 s each on 16 vCPUs (AMD EPYC).", "r²SCAN relaxation and single point of a guest at one site, in the DFT code, 6 runs (264 atoms): 240 to 893 s each on 16 vCPUs (AMD EPYC, Intel Xeon).", "HSE06 single points on r²SCAN's structures, in the DFT code (264 atoms): 52 s on one H100.", "PBEsol search for the perfect crystal's volume, in the DFT code (2 atoms): 4 s on 8 vCPUs (AMD EPYC).", "PBEsol single points on r²SCAN's structures, in the DFT code, 3 runs (264 atoms): 81 to 186 s each on 16 vCPUs (AMD EPYC, AMD EPYC 9755)."]}